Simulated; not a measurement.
{"formula": "Ba3CaB24", "space_group": "P4/mmm", "property": "Bader charges", "method": {"name": "r²SCAN, with Bader's analysis of the density", "program": "our DFT code", "known_error": "In our tests on over 100 crystals, our DFT code's and VASP's mean charges of an element differed by 0.01 e in the median, and by about 0.3 e at most, in perchlorates, where our DFT code's match a calculation with all the electrons."}, "notes": ["A Bader charge is not an oxidation state: in a salt it's usually smaller, and in an alloy it also counts how the atoms share the space.", "Our own script averages the atoms' charges, and gives any maximum of the density on a bond between two like atoms of a non-metal or metalloid to those atoms.", "Electrons between the atoms, as in an electride, count as an atom's unless the density has a maximum there."], "caution": "The crystal's structure or ground state is in some doubt; see the notes after the results.", "values": {"mean_charges_e": {"Ba": 1.43, "Ca": 1.59, "B": -0.25}, "mean_basin_volumes_Å3": {"Ba": 21.7, "Ca": 13.5, "B": 9.4}}, "structure": {"cell": {"a": 4.236, "c": 16.946}, "sites": [["Ba", "1a", 0, 0, 0], ["Ba", "2g", 0, 0, 0.2523], ["Ca", "1b", 0, 0, 0.5], ["B", "2h", 0.5, 0.5, 0.0519], ["B", "2h", 0.5, 0.5, 0.2001], ["B", "2h", 0.5, 0.5, 0.304], ["B", "2h", 0.5, 0.5, 0.4507], ["B", "8t", 0.2042, 0.5, 0.3784], ["B", "8t", 0.2051, 0.5, 0.126]], "relaxed_in": "r²SCAN", "starting_structure": "a guess, made by putting other elements into another crystal's structure, and relaxing or resizing it with learned potentials"}, "ground_state": {"method": "r²SCAN", "program": "our DFT code", "energy_above_hull_meV_per_atom": 4, "magnetic_order": "none"}, "notes_on_the_results": {"notes": ["The remaining notes are on the crystal's structure and ground state.", "The ground state's bands, in r²SCAN, touch or overlap only slightly, and that functional can close a real gap."]}, "run_times": {"this_property": ["Our DFT code, r²SCAN single point with Bader charges (28 atoms, 288 k-points): 14 s on 16 vCPUs (AMD EPYC)."]}}